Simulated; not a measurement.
{"formula": "Mg2Ni3Ir", "space_group": "P6_3/mmc", "property": "orbital make-up of the electronic states", "method": {"name": "r²SCAN, with Löwdin's projections of the states", "program": "our DFT code", "known_error": "In our tests on 61 crystals, our DFT code and VASP agreed within 0.05 eV on a centre and 1 point on a share nine times in ten, but another choice of orbitals often changes a share by 10 to 60% of itself, and typically moves a centre by 0.1 eV, or by 0.3 for an early metal's d and 0.7 for a metal's p."}, "notes": ["Our DFT code projects the states on free atoms' orbitals, made orthogonal by Löwdin's method, and our own script averages over energy, so counts and shares are approximate.", "A shell's centre is the mean energy of the middle 80% of its filled states, over all its element's atoms, and its marks are the means around their 10% and 90% points. Its count includes its share of the bonds, so a formally empty shell has one too.", "Energies are from the Fermi level, and states are counted down to −12 eV. A shell may have gaps between its marks, so its centre is a mean and needn't be a level. Weight in a distant band can pull a mark far out, and the centre too.", "Densities of states are of both spins, and are converged to about 5%, except beside narrow peaks and in dips. Those at the Fermi level are averaged over about 0.1 eV, so beside a steep edge they take in its tail.", "The rest of the states lies in shells that aren't named, such as most elements' outer s, or in no orbital, as between the atoms. Most metals' empty p shells aren't projected on, so their neighbours' counts and shares take in part of that weight.", "These states are calculated without spin–orbit coupling, which would split Ir 5d."], "caution": "The crystal's structure or ground state is in some doubt; see the notes after the results.", "structure": {"cell": {"a": 4.794, "c": 8.163}, "sites": [["Mg", "4f", "1/3", "2/3", 0.0634], ["Ni", "6h", 0.8292, 0.6584, 0.25], ["Ir", "2a", 0, 0, 0]], "relaxed_in": "r²SCAN", "starting_structure": "a guess, made by putting other elements into another crystal's structure, and relaxing or resizing it with learned potentials"}, "values": {"filled_shells": {"Ni 3d": {"electrons_per_atom": 8.9, "centre_eV": -2.08, "lower_mark_eV": -3.9, "upper_mark_eV": -0.7}, "Ir 5d": {"electrons_per_atom": 8.4, "centre_eV": -3.2, "lower_mark_eV": -4.9, "upper_mark_eV": -0.7}}, "states_at_the_fermi_level_per_eV_per_atom": 0.47, "mean_states_per_eV_per_atom_in_ranges_from_the_fermi_level": {"−1.5 to 0 eV": 1.33, "−0.3 to 0 eV": 0.57, "0 to 0.3 eV": 0.69, "0 to 1.5 eV": 0.53}, "shares_at_the_fermi_level_percent": {"Ni 3d": 62, "Ir 5d": 20, "the rest": 18}, "states_at_the_fermi_level_per_eV_per_atom_of_its_element": {"Ni 3d": 0.58, "Ir 5d": 0.56}}, "ground_state": {"method": "r²SCAN", "program": "our DFT code", "energy_above_hull_meV_per_atom": 0, "magnetic_order": "ferromagnetic"}, "notes_on_the_results": {"notes": ["Within 1.5 eV of the Fermi level the density of states, per eV and atom and averaged over about 0.1 eV, is highest (1.83) at −0.95 eV. Within 1.5 eV of the Fermi level it is lowest (0.44) at +1.20 eV.", "The remaining notes are on the crystal's structure and ground state.", "Learned potentials relaxed some other structures of this formula and put them higher, and DFT didn't calculate them, so one may still be lower.", "DFT often gives a metal weak moments that the real one lacks, so this one's may not be real."]}, "run_times": {"this_property": ["Our DFT code, r²SCAN single point with density of states (12 atoms, 405 k-points, 2,048-point k-mesh for the density of states, spin-polarised): 38 s on 16 vCPUs (AMD EPYC)."]}}